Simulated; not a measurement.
{"formula": "LaNi4Ir", "space_group": "Cmmm", "property": "Bader charges", "method": {"name": "r²SCAN, with Bader's analysis of the density", "program": "our DFT code", "known_error": "In our tests on over 100 crystals, our DFT code's and VASP's mean charges of an element differed by 0.01 e in the median, and by about 0.3 e at most, in perchlorates, where our DFT code's match a calculation with all the electrons."}, "notes": ["A Bader charge is not an oxidation state: in a salt it's usually smaller, and in an alloy it also counts how the atoms share the space.", "Our own script averages the atoms' charges, and gives any maximum of the density on a bond between two like atoms of a non-metal or metalloid to those atoms.", "Electrons between the atoms, as in an electride, count as an atom's unless the density has a maximum there.", "The values leave out spin–orbit coupling."], "caution": "The crystal's structure or ground state is in some doubt; see the notes after the results.", "values": {"mean_charges_e": {"La": 1.53, "Ni": -0.16, "Ir": -0.9}, "mean_basin_volumes_Å3": {"La": 18.9, "Ni": 12.4, "Ir": 19.8}}, "structure": {"cell": {"a": 4.965, "b": 8.919, "c": 3.986}, "sites": [["La", "2a", 0, 0, 0], ["Ni", "4f", 0.25, 0.25, 0.5], ["Ni", "4i", 0, 0.3251, 0], ["Ir", "2c", 0.5, 0, 0.5]], "relaxed_in": "r²SCAN", "starting_structure": "a guess, made by putting other elements into another crystal's structure, and relaxing or resizing it with learned potentials"}, "ground_state": {"method": "r²SCAN", "program": "our DFT code", "energy_above_hull_meV_per_atom": 3, "magnetic_order": "ferromagnetic"}, "notes_on_the_results": {"notes": ["The remaining notes are on the crystal's structure and ground state.", "DFT often gives a metal weak moments that the real one lacks, so this one's may not be real."]}, "run_times": {"this_property": ["Our DFT code, r²SCAN single point with Bader charges (6 atoms, 960 k-points, spin-polarised): 1.9 min on 4 vCPUs (AMD EPYC)."]}}